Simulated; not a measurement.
{"series": "Adsorption of fluorinating gases on Mo(110), with half a layer of O in threefold hollows (2×1)", "what_changes": "the gas", "about": "These values are gathered from the members' own records, and the series may have further members that aren't given here. A pair of members is compared in the methods that have both. The methods disagree on it if two put it in opposite orders, each by more than any stated margin, and it's otherwise too close to tell if one is within that margin. Signs are counted likewise. A percentage is null where the mean size is within the margin. Agreement between methods doesn't show that they're right.", "quantities": [{"quantity": "adsorption energy, in eV", "methods_and_checks": ["Plane-wave PAW DFT, with one adsorbate in a periodic slab's cell. A learned potential proposed the poses, r²SCAN+rVV10 relaxed the best, and the other functionals took its lowest structure, which they relaxed again on metals and left as it was elsewhere, so another form may be lower in them. Each value is for the lowest structure found in which the adsorbate stays whole, counted from the clean slab and the free adsorbate, and is negative for binding. A member that reacted in every start, or in effect in its lowest structure, is missing. Reactions weren't searched for and no barrier was calculated, so a member with no remark on a lower product may be only metastable too. Members can also differ in their cell, as each one's coverage shows, and unlike surfaces in their slab's thickness and in how fully they're ended."], "members": [{"member": "HF", "note": "0.9 per nm²; F bonded to the surface's Mo at 2.39 Å, hydrogen-bonded; the search also met a lower product of a reaction, at -1.61 eV in r²SCAN+rVV10; its class is unchecked against measurements", "r²SCAN+rVV10": -0.51, "rev-vdW-DF2": -0.4, "vdW-DF2": -0.36, "RPBE": -0.16}, {"member": "NF3", "note": "0.9 per nm²; N partly bonded to the surface's Mo at 2.86 Å; the search also met a lower product of a reaction, at -10.71 eV in r²SCAN+rVV10; its class is unchecked against measurements", "r²SCAN+rVV10": -0.32, "rev-vdW-DF2": -0.2, "vdW-DF2": -0.2}, {"member": "SF6", "note": "0.9 per nm²; no bond to the surface; the search also met a lower product of a reaction, at -4.49 eV in r²SCAN+rVV10; its class is unchecked against measurements", "r²SCAN+rVV10": -0.33, "rev-vdW-DF2": -0.23}], "agreement": {"margin": 0.05, "all methods": {"on_each_member's_sign": {"agree": 3, "disagree": 0}, "on_each_pair's_order": {"agree": 2, "disagree": 0, "too_close_to_tell": 1}}, "rev-vdW-DF2 against r²SCAN+rVV10": {"on_each_member's_sign": {"agree": 3, "disagree": 0}, "on_each_pair's_order": {"agree": 2, "disagree": 0, "too_close_to_tell": 1}, "mean_difference": 0.11, "mean_absolute_difference_as_percent_of_the_mean_size": 28.4, "mean_absolute_difference_in_changes_between_members_as_percent_of_their_mean_size": 10.5}, "vdW-DF2 against r²SCAN+rVV10": {"on_each_member's_sign": {"agree": 2, "disagree": 0}, "on_each_pair's_order": {"agree": 1, "disagree": 0}, "mean_difference": 0.135, "mean_absolute_difference_as_percent_of_the_mean_size": 32.5, "mean_absolute_difference_in_changes_between_members_as_percent_of_their_mean_size": 15.8}}}]}